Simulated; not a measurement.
{"material": "One layer of WS₂ on one polar layer of α-In₂Se₃-type Ga₂S₃, in both of its polarities", "series": ["One layer of a semiconductor on one of α-In₂Se₃-type Ga₂S₃: the semiconductor, and with it the polar layer's strain changes", "One layer of WS₂ on one polar layer: the polar layer, and with it that layer's strain changes"], "method": "Plane-wave PAW DFT in VASP, with static nuclei and a dipole correction, for a free-standing stack. It's relaxed in r²SCAN+rVV10 at 480 eV and 6×6 k-points, and again in each of rev-vdW-DF2 and optB86b-vdW, on that method's own lattice. The cell has 2×2 of the semiconductor, on its own lattice, over √3×√3 of the polar layer, which is strained to fit it. Their lattices are 30° apart. HSE06-D3(BJ) gives single points on the r²SCAN+rVV10 structures, at 350 eV and 3×3 k-points. Levels are generalised Kohn–Sham ones, on the mesh and the lines of symmetry, or for HSE06 on its mesh and at the main method's edges and valleys. Spin–orbit coupling is left out unless it's named, and starts with spin were tried in r²SCAN+rVV10. Each layer's type of structure is assumed, and it may never have been made in that form. In each polarity, every registry in which the layers share a threefold axis was roughly relaxed in rev-vdW-DF2, with the semiconductor as it is and turned by 60°, and all methods take the lowest. No lower symmetry was tried. The FFT grids are set by hand, so that compared runs share them, and VASP warns wherever one is under its accurate size.", "definitions": "The binding energy is against the layers alone on the same lattice, per area of one interface, and a spacing is between the facing planes of atoms. The potential's step is the electrostatic potential in the vacuum above less that below, and so is positive where the dipole points up. An electron's vacuum level is that much higher below than above. The polarisation is the dipole per area, which is ε₀ times the step. The moved electrons are those that cross the middle of a gap as the layers are put together. A layer's edge is its highest filled or lowest empty state that lies mostly on its atoms, and is null if under 70% of that state does, if it may be a nearly free state, if the filled and empty bands cross, or if none was among the calculated bands.", "known_errors": ["These junctions weren't checked against measurements. The polar layer's strain moves its band edges, and a real junction would have a moiré in its place.", "These methods' gaps, HSE06's included, are usually under a free layer's quasiparticle gap, so they can close the gap, and move charge across it, where a real junction wouldn't."], "layers_from_the_bottom": [{"layer": "α-In₂Se₃-type Ga₂S₃", "structure": "of α-In₂Se₃'s type", "r²SCAN+rVV10": {"own_lattice_constant_A": 3.593, "strain_percent": 1.99, "size_of_its_own_step_V": 1.535}}, {"layer": "WS₂", "structure": "trigonal prismatic (H)", "r²SCAN+rVV10": {"own_lattice_constant_A": 3.173, "strain_percent": 0.0, "size_of_its_own_step_V": 0.0}}], "polarities": {"its dipole towards the semiconductor, which lies on its fourfold side": {"rev-vdW-DF2's_rough_energy_in_each_registry_meV_per_A2": [0.0, 0.03, 0.04], "binding_energy_meV_per_A2": {"r²SCAN+rVV10": 14.91}, "spacing_A": {"r²SCAN+rVV10": 3.43, "rev-vdW-DF2": 3.37, "optB86b-vdW": 3.37}, "potential's_step_V": {"r²SCAN+rVV10": 1.476, "rev-vdW-DF2": 1.306, "optB86b-vdW": 1.327, "HSE06-D3(BJ)": 1.564}, "electrons_moved_up_to_the_semiconductor_1e12_per_cm2": {"r²SCAN+rVV10": [1.3]}, "gap_eV": {"r²SCAN+rVV10": 1.81, "rev-vdW-DF2": 1.617, "rev-vdW-DF2 with spin–orbit coupling": 1.59, "optB86b-vdW": 1.655, "HSE06": 2.256}, "valence_and_conduction_edges_against_the_vacuum_above_eV": {"r²SCAN+rVV10": [-5.798, -3.988], "rev-vdW-DF2": [-5.723, -4.107], "rev-vdW-DF2 with spin–orbit coupling": [-5.724, -4.133], "optB86b-vdW": [-5.68, -4.025], "HSE06": [-6.052, -3.797]}, "their_places_in_the_common_cell's_folded_zone": {"r²SCAN+rVV10": ["0.50 of the way from Γ to K, with 100% and 0% on the layers from the bottom", "K, with 0% and 100% on the layers from the bottom"], "rev-vdW-DF2 with spin–orbit coupling": ["0.50 of the way from Γ to K, with 100% and 0% on the layers from the bottom", "0.89 of the way from M to K, with 6% and 94% on the layers from the bottom"], "HSE06": ["0.50 of the way from Γ to K, with 100% and 0% on the layers from the bottom", "K, with 0% and 100% on the layers from the bottom"]}, "alignment": {"r²SCAN+rVV10": "staggered, with the valence edge on the polar layer and the conduction edge on the semiconductor", "rev-vdW-DF2": "straddling, with the valence edge on the polar layer and the conduction edge on the polar layer", "rev-vdW-DF2 with spin–orbit coupling": "staggered, with the valence edge on the polar layer and the conduction edge on the semiconductor", "optB86b-vdW": "straddling, with the valence edge on the polar layer and the conduction edge on the polar layer", "HSE06": "staggered, with the valence edge on the polar layer and the conduction edge on the semiconductor"}, "semiconductor's_valence_and_conduction_edges_over_the_polar_layer's_eV": {"r²SCAN+rVV10": [-0.092, -0.286], "rev-vdW-DF2": [-0.216, 0.054], "rev-vdW-DF2 with spin–orbit coupling": [-0.007, -0.025], "optB86b-vdW": [-0.21, 0.03], "HSE06": [-0.058, -0.368]}, "semiconductor's_edges_against_the_vacuum_below_the_polar_layer_eV": {"r²SCAN+rVV10": [-7.366, -5.463], "rev-vdW-DF2": [-7.245, -5.358], "rev-vdW-DF2 with spin–orbit coupling": [-7.035, -5.437], "optB86b-vdW": [-7.216, -5.321], "HSE06": [-7.675, -5.361]}}, "its dipole away from the semiconductor, which lies on its sixfold side": {"rev-vdW-DF2's_rough_energy_in_each_registry_meV_per_A2": [0.0, 0.02, 0.05], "binding_energy_meV_per_A2": {"r²SCAN+rVV10": 15.46}, "spacing_A": {"r²SCAN+rVV10": 3.39, "rev-vdW-DF2": 3.32, "optB86b-vdW": 3.32}, "potential's_step_V": {"r²SCAN+rVV10": -1.524, "rev-vdW-DF2": -1.339, "optB86b-vdW": -1.351, "HSE06-D3(BJ)": -1.583}, "electrons_moved_up_to_the_semiconductor_1e12_per_cm2": {"r²SCAN+rVV10": [-0.28]}, "gap_eV": {"r²SCAN+rVV10": 0.785, "rev-vdW-DF2": 0.563, "optB86b-vdW": 0.574, "HSE06": 1.126}, "valence_and_conduction_edges_against_the_vacuum_above_eV": {"r²SCAN+rVV10": [-5.947, -5.162], "rev-vdW-DF2": [-5.942, -5.378], "optB86b-vdW": [-5.892, -5.318], "HSE06": [-6.127, -5.001]}, "their_places_in_the_common_cell's_folded_zone": {"r²SCAN+rVV10": ["Γ, with 7% and 93% on the layers from the bottom", "Γ, with 96% and 4% on the layers from the bottom"], "rev-vdW-DF2 with spin–orbit coupling": ["K, with 0% and 100% on the layers from the bottom", "Γ, with 92% and 8% on the layers from the bottom"], "HSE06": ["K, with 0% and 100% on the layers from the bottom", "Γ, with 98% and 2% on the layers from the bottom"]}, "alignment": {"r²SCAN+rVV10": "staggered, with the valence edge on the semiconductor and the conduction edge on the polar layer", "rev-vdW-DF2": "staggered, with the valence edge on the semiconductor and the conduction edge on the polar layer", "rev-vdW-DF2 with spin–orbit coupling": "staggered, with the valence edge on the semiconductor and the conduction edge on the polar layer", "optB86b-vdW": "staggered, with the valence edge on the semiconductor and the conduction edge on the polar layer", "HSE06": "staggered, with the valence edge on the semiconductor and the conduction edge on the polar layer"}, "semiconductor's_valence_and_conduction_edges_over_the_polar_layer's_eV": {"r²SCAN+rVV10": [1.33, 1.174], "rev-vdW-DF2": [1.069, 1.325], "rev-vdW-DF2 with spin–orbit coupling": [1.273, 1.26], "optB86b-vdW": [1.095, 1.323], "HSE06": [1.49, 1.203]}, "semiconductor's_edges_against_the_vacuum_below_the_polar_layer_eV": {"r²SCAN+rVV10": [-4.423, -2.464], "rev-vdW-DF2": [-4.602, -2.714], "rev-vdW-DF2 with spin–orbit coupling": [-4.396, -2.779], "optB86b-vdW": [-4.54, -2.644], "HSE06": [-4.544, -2.215]}}}, "changes_as_the_dipole_turns_towards_the_semiconductor": {"energy_meV_per_A2": {"r²SCAN+rVV10": 0.55, "rev-vdW-DF2": 0.76, "optB86b-vdW": 0.65, "HSE06-D3(BJ)": 0.75}, "methods_agree_on_the_lower_polarity": "yes", "potential's_step_V": {"r²SCAN+rVV10": 3.0, "rev-vdW-DF2": 2.645, "optB86b-vdW": 2.678, "HSE06-D3(BJ)": 3.147}, "mean_electrostatic_potential_at_the_semiconductor's_atoms_over_the_polar_layer's_V": {"r²SCAN+rVV10": 1.472, "rev-vdW-DF2": 1.276, "rev-vdW-DF2 with spin–orbit coupling": 1.274, "optB86b-vdW": 1.295, "HSE06": 1.554}, "semiconductor's_valence_edge_over_the_polar_layer's_eV": {"r²SCAN+rVV10": -1.423, "rev-vdW-DF2": -1.285, "rev-vdW-DF2 with spin–orbit coupling": -1.28, "optB86b-vdW": -1.305, "HSE06": -1.548, "methods_agree_on_the_sign": "yes"}, "semiconductor's_conduction_edge_over_the_polar_layer's_eV": {"r²SCAN+rVV10": -1.459, "rev-vdW-DF2": -1.27, "rev-vdW-DF2 with spin–orbit coupling": -1.285, "optB86b-vdW": -1.292, "HSE06": -1.571, "methods_agree_on_the_sign": "yes"}}, "r²SCAN+rVV10_structure_with_the_dipole_towards_the_semiconductor": {"cell_A": [[5.4963, -3.1733, 0.0], [5.4963, 3.1733, 0.0], [0.0, 0.0, 27.0]], "fractional_positions": {"S": "0.6669 0.9998 0.2704; 0.0000 0.0000 0.3681; 0.6653 0.0013 0.4865; 0.9998 0.3333 0.2704; 0.3333 0.3333 0.3677; 0.0013 0.3335 0.4865; 0.3333 0.6669 0.2704; 0.6667 0.6667 0.3681; 0.3335 0.6653 0.4865; 0.8345 0.8321 0.6139; 0.8338 0.8328 0.7298; 0.8321 0.3334 0.6139; 0.8328 0.3334 0.7298; 0.3334 0.8345 0.6139; 0.3334 0.8338 0.7298; 0.3333 0.3333 0.6137; 0.3333 0.3333 0.7297", "Ga": "0.3333 0.0000 0.3113; 0.0000 0.0000 0.4494; 0.6666 0.3333 0.3113; 0.3333 0.3333 0.4489; 0.0000 0.6666 0.3113; 0.6667 0.6667 0.4494", "W": "0.0000 0.0000 0.6718; 0.0001 0.4994 0.6718; 0.5005 0.0001 0.6718; 0.4994 0.5005 0.6718"}}, "run_times": ["r²SCAN+rVV10 relaxation in VASP, 5 runs (3 to 5 atoms): 62 to 757 s each on 8 vCPUs (AMD EPYC).", "rev-vdW-DF2 relaxation in VASP, 3 runs (3 to 5 atoms): 80 to 323 s each on 8 vCPUs (AMD EPYC).", "rev-vdW-DF2 relaxation in VASP, 8 runs (27 atoms): 285 to 731 s each on 32 vCPUs (AMD EPYC, Intel Xeon).", "r²SCAN+rVV10 relaxation in VASP, 2 runs (27 atoms): 739 to 889 s each on 32 vCPUs (AMD EPYC, Intel Xeon).", "r²SCAN+rVV10 single point and bands in VASP, 2 runs (27 atoms): 798 to 1,380 s each on 32 vCPUs (AMD EPYC, Intel Xeon).", "r²SCAN+rVV10 single points in VASP (12 atoms): 590 s on 16 vCPUs (AMD EPYC).", "rev-vdW-DF2 single point and bands in VASP, 2 runs (27 atoms): 592 to 775 s each on 32 vCPUs (AMD EPYC, Intel Xeon).", "rev-vdW-DF2 single point and bands with spin–orbit coupling in VASP, 2 runs (27 atoms): 2,955 to 3,755 s each on 32 vCPUs (AMD EPYC, Intel Xeon).", "rev-vdW-DF2 single points in VASP (12 atoms): 287 s on 8 vCPUs (AMD EPYC).", "optB86b-vdW relaxation in VASP, 3 runs (3 to 5 atoms): 81 to 224 s each on 8 vCPUs (AMD EPYC).", "optB86b-vdW relaxation in VASP, 2 runs (27 atoms): 513 to 767 s each on 32 vCPUs (AMD EPYC).", "optB86b-vdW single point and bands in VASP, 2 runs (27 atoms): 513 to 878 s each on 32 vCPUs (AMD EPYC).", "optB86b-vdW single points in VASP (12 atoms): 347 s on 8 vCPUs (AMD EPYC).", "r²SCAN+rVV10 single points with spin in VASP, 2 runs (27 atoms): 2,040 to 5,327 s each on 32 vCPUs (AMD EPYC, Intel Xeon).", "r²SCAN+rVV10 single points of the layers, together and alone, in VASP, 2 runs (27 atoms): 617 to 825 s each on 32 vCPUs (AMD EPYC).", "HSE06-D3(BJ) single point in VASP, 2 runs (27 atoms): 1,850 to 2,778 s each on 32 vCPUs (AMD EPYC, Intel Xeon)."]}